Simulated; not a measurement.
{"series": "Adsorption of HCOOH on β-Si₃N₄(0001)", "what_changes": "how the surface is ended", "about": "These values are gathered from the members' own records, and the series may have further members that aren't given here. A pair of members is compared in the methods that have both. The methods disagree on it if two put it in opposite orders, each by more than any stated margin, and it's otherwise too close to tell if one is within that margin. Signs are counted likewise. A percentage is null where the mean size is within the margin. Agreement between methods doesn't show that they're right.", "quantities": [{"quantity": "adsorption energy, in eV", "methods_and_checks": ["Plane-wave PAW DFT, with one adsorbate in a periodic slab's cell. A learned potential proposed the poses, r²SCAN+rVV10 relaxed the best, and the other functionals took its lowest structure, which they relaxed again on metals and left as it was elsewhere, so another form may be lower in them. Each value is for the lowest structure found in which the adsorbate stays whole, counted from the clean slab and the free adsorbate, and is negative for binding. A member that reacted in every start, or in effect in its lowest structure, is missing. Reactions weren't searched for and no barrier was calculated, so a member with no remark on a lower product may be only metastable too. Members can also differ in their cell, as each one's coverage shows, and unlike surfaces in their slab's thickness and in how fully they're ended."], "members": [{"member": "bare β-Si₃N₄(0001)", "note": "0.7 per nm²; O bonded to the surface's Si at 1.65 Å, hydrogen-bonded; counted from a metastable form of the clean slab; the search also met a lower product of a reaction, at -6.02 eV in r²SCAN+rVV10; its class is unchecked against measurements", "r²SCAN+rVV10": -2.83, "rev-vdW-DF2": -2.55, "RPBE-D3": -2.21, "HSE06-D3": -2.84, "ωB97M-V": -2.85}, {"member": "β-Si₃N₄(0001) with 6.0 F and 6.0 NH per nm²", "note": "0.7 per nm²; hydrogen-bonded; its class is unchecked against measurements", "r²SCAN+rVV10": -0.57, "rev-vdW-DF2": -0.49, "RPBE-D3": -0.46, "HSE06-D3": -0.54, "ωB97M-V": -0.56}, {"member": "β-Si₃N₄(0001) with 6.0 NH₂ and 6.0 NH per nm²", "note": "0.7 per nm²; hydrogen-bonded; its class is unchecked against measurements", "r²SCAN+rVV10": -0.76, "rev-vdW-DF2": -0.7, "RPBE-D3": -0.74, "HSE06-D3": -0.74, "ωB97M-V": -0.65}, {"member": "β-Si₃N₄(0001) with 6.0 OH and 6.0 NH per nm²", "note": "0.7 per nm²; hydrogen-bonded; counted from a metastable form of the clean slab; its class is unchecked against measurements", "r²SCAN+rVV10": -0.73, "rev-vdW-DF2": -0.65, "RPBE-D3": -0.55, "HSE06-D3": -0.71, "ωB97M-V": -0.71}], "agreement": {"margin": 0.05, "all methods": {"on_each_member's_sign": {"agree": 4, "disagree": 0}, "on_each_pair's_order": {"agree": 5, "disagree": 1}}, "rev-vdW-DF2 against r²SCAN+rVV10": {"on_each_member's_sign": {"agree": 4, "disagree": 0}, "on_each_pair's_order": {"agree": 5, "disagree": 0, "too_close_to_tell": 1}, "mean_difference": 0.125, "mean_absolute_difference_as_percent_of_the_mean_size": 10.2, "mean_absolute_difference_in_changes_between_members_as_percent_of_their_mean_size": 9.7}, "RPBE-D3 against r²SCAN+rVV10": {"on_each_member's_sign": {"agree": 4, "disagree": 0}, "on_each_pair's_order": {"agree": 5, "disagree": 0, "too_close_to_tell": 1}, "mean_difference": 0.232, "mean_absolute_difference_as_percent_of_the_mean_size": 19.0, "mean_absolute_difference_in_changes_between_members_as_percent_of_their_mean_size": 27.5}, "HSE06-D3 against r²SCAN+rVV10": {"on_each_member's_sign": {"agree": 4, "disagree": 0}, "on_each_pair's_order": {"agree": 5, "disagree": 0, "too_close_to_tell": 1}, "mean_difference": 0.015, "mean_absolute_difference_as_percent_of_the_mean_size": 1.6, "mean_absolute_difference_in_changes_between_members_as_percent_of_their_mean_size": 1.8}, "ωB97M-V against r²SCAN+rVV10": {"on_each_member's_sign": {"agree": 4, "disagree": 0}, "on_each_pair's_order": {"agree": 5, "disagree": 0, "too_close_to_tell": 1}, "mean_difference": 0.03, "mean_absolute_difference_as_percent_of_the_mean_size": 3.3, "mean_absolute_difference_in_changes_between_members_as_percent_of_their_mean_size": 5.9}}}]}